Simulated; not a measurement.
{"property": "ideal tensile strength", "host": "ZrB2", "host_structure": "AlB2-type", "load": "tension along [2 -1 -1 0]", "series": ["Ideal strengths of AlB2-type ZrB2", "The ideal strength of AlB2-type crystals in tension along [2 -1 -1 0]"], "definition": "The crystal is stretched along [2 -1 -1 0], which is z, with its atoms and the other five stresses relaxed. The x axis is along [0 0 0 1]. The ideal strength is the first peak of the true stress against the engineering strain, along a path that keeps the cell's periodicity and the symmetry that the load leaves. It is an upper bound for a crystal with no defects, and real ones usually fail far below it.", "method": "r²SCAN, PBEsol and RPBE each relaxed the crystal and followed its own path, in VASP 6.6.1 (a patched build), in a cell of 3 atoms with 6,859 k-points and Methfessel–Paxton smearing of 0.2 eV. All values are from plane waves to 600 eV and the PAW datasets Zr_sv_GW and B_GW. Stresses were corrected for the basis's Pulay stress. An optimiser of ours relaxed whatever the load's symmetry leaves free, until what was left should change the stress by about 1% or 0.02 GPa, though a point, even the peak, can be some 6% high where the crystal is about to give way. The highest point was then nudged, within that symmetry, and relaxed again more tightly. A fall of under 2% or 0.12 GPa isn't counted as a peak. The peak is the highest calculated point, so its strain can be off by half a step, and its stress can be about 2% low. The runs had no spin, and at the highest stress a start from parallel moments found no lower state. r²SCAN's path was tested near its highest stress, and further back if it was unstable there. The test took the phonons by finite displacements (Phonopy), at the 8 wavevectors of a supercell of 24 atoms with 256 k-points, and long waves in every direction from the elastic constants under that stress. It misses instabilities at other wavevectors, and any that has healed by that strain. Wavevectors are in the conventional cell's reciprocal vectors. A long wave's stiffness isn't given where a phonon at Γ is imaginary. There is no spin–orbit coupling, zero-point motion or temperature.", "known_errors": "On the cases calculated so far, the main method missed its check against published measurements, most of them taken from abstracts or at second hand: the limit in tension should be at least the strength of the best whiskers, nanowires and sheets, and was 2.4 times that at the median of 31 axes. But it was over 10% below in 5, mostly fcc metals along [1 1 0], whose measurements are themselves doubtful. Over all, the order was right in 84% of the pairs whose measurements differ by over 30%. In a sample of cases, a finer k-mesh with less smearing moved most peaks by under 1%, but several metals' by up to 7%. Where a curve pauses, the mesh can also decide whether that pause counts as the first peak, and so change the value severalfold. Single points in a second code, our DFT code, on the same structures gave most peak stresses within 2%, and all over 1 GPa within 6%. A metal's first slope is less certain than its peak. ", "peak_stress_GPa": {"r2SCAN": 59.7, "PBEsol": 63.0, "RPBE": 56.1}, "agreement": "The methods span 6.9 GPa, or 12% of their mean size.", "strain_at_the_peak_percent": {"r2SCAN": 25.0, "PBEsol": 27.5, "RPBE": 25.0}, "how_the_path_ends": {"r2SCAN, PBEsol and RPBE": "The stress passes through a smooth peak."}, "earlier_instability": "In r²SCAN the path becomes unstable at very roughly 10.6% strain and 41.7 GPa, which is 70% of its highest stress, by a long elastic wave that runs along about (0, -1, 0) in x, y and z and moves the atoms along (0, 0, 1). The tests place it only between 40.3 and 46.5 GPa. Beyond that the crystal would leave this path. It may fail there, or turn into a less symmetric form that carries more, which wasn't followed.", "peak_stress_over_modulus_under_this_load_r2SCAN": 0.11, "unstrained_crystal": {"space_group": "P6/mmm (191)", "conventional_cell_to_which_the_indices_refer": {"r2SCAN": {"a_ang": 3.168, "c_ang": 3.551, "gamma": 120.0}, "PBEsol": {"a_ang": 3.156, "c_ang": 3.508, "gamma": 120.0}, "RPBE": {"a_ang": 3.187, "c_ang": 3.56, "gamma": 120.0}}, "modulus_under_this_load_from_the_elastic_constants_r2SCAN_GPa": 541, "the_same_from_a_parabola_through_the_path's_first_three_points_r2SCAN_GPa": 543, "structure_r2SCAN": {"cell_ang": [[0.0, 0.0, 3.168], [0.0, -2.743, -1.584], [3.551, 0.0, 0.0]], "atoms_ang": ["Zr 0.000 0.000 0.000", "B 1.776 -1.829 0.000", "B 1.776 -0.914 1.584"]}}, "path_r2SCAN": {"columns": ["strain_percent", "stress_GPa", "energy_meV_per_atom", "volume_change_percent", "strain_along_x_percent", "strain_along_y_percent", "the_B–B_bond_that_stretches_most_ang"], "rows": ["0.0 | 0.01 | 0.0 | 0.0 | 0.0 | 0.0 | 1.829", "1.0 | 5.28 | 1.7 | 0.7 | -0.3 | 0.0 | 1.843", "2.5 | 12.6 | 10.3 | 1.7 | -0.6 | -0.1 | 1.866", "5.0 | 23.5 | 39.1 | 3.5 | -1.2 | -0.2 | 1.905", "7.5 | 32.7 | 83.6 | 5.4 | -1.8 | -0.2 | 1.945", "10.0 | 40.3 | 140.9 | 7.2 | -2.3 | -0.2 | 1.986", "12.5 | 46.5 | 208.8 | 9.0 | -3.0 | -0.2 | 2.027", "15.0 | 51.5 | 285.0 | 10.8 | -3.4 | -0.2 | 2.066", "17.5 | 55.1 | 367.4 | 12.7 | -3.8 | -0.3 | 2.103", "20.0 | 57.7 | 454.0 | 14.5 | -4.2 | -0.5 | 2.141", "22.5 | 59.1 | 543.3 | 16.3 | -4.5 | -0.6 | 2.18", "25.0 | 59.7 | 633.8 | 18.1 | -4.8 | -0.7 | 2.218", "27.5 | 59.6 | 724.2 | 20.0 | -5.1 | -0.8 | 2.256", "30.0 | 59.0 | 813.6 | 21.8 | -5.3 | -1.1 | 2.291", "32.5 | 57.6 | 901.2 | 23.7 | -5.3 | -1.5 | 2.326"]}, "tests_of_stability_r2SCAN": {"columns": ["strain_percent", "lowest_phonon", "stiffness_of_the_softest_long_wave_GPa"], "rows": ["7.5 | 5.49 THz at q = (0, 0, 0.5) | 144.2", "10.0 | 5.10 THz at q = (0, 0.5, 0) | 56.5", "12.5 | 2.88 THz at q = (0, 0.5, 0) | -183.8", "20.0 | 10.23i THz at q = (0, 0.5, 0) | –"]}, "path_PBEsol_strain_percent_and_stress_GPa": "0.0 0.0; 1.0 5.34; 2.5 12.8; 5.0 24.0; 7.5 33.3; 10.0 41.2; 12.5 47.9; 15.0 53.1; 17.5 57.1; 20.0 60.0; 22.5 61.9; 25.0 62.7; 27.5 63.0; 30.0 62.6; 32.5 61.6", "path_RPBE_strain_percent_and_stress_GPa": "0.0 0.0; 1.0 4.99; 2.5 11.9; 5.0 22.2; 7.5 30.9; 10.0 38.1; 12.5 43.9; 15.0 48.6; 17.5 51.9; 20.0 54.3; 22.5 55.6; 25.0 56.1; 27.5 55.9; 30.0 55.4; 32.5 54.1", "at_the_highest_stress_r2SCAN": {"space_group": "Cmmm (65)", "stresses_xx_yy_zz_yz_xz_xy_GPa_tension_positive": [-0.02, -0.03, 59.7, 0.0, 0.0, 0.0], "bonds_in_the_cell_with_their_lengths_unstrained_and_here_ang": ["2 B–B: 1.83 to 2.22", "8 Zr–B: 2.55 to 2.74", "4 Zr–B: 2.55 to 2.51", "1 B–B: 1.83 to 1.72"], "structure": {"cell_ang": [[0.0, 0.0, 3.96], [0.0, -2.724, -1.98], [3.38, 0.0, 0.0]], "atoms_ang": ["Zr 0.000 0.000 0.000", "B 1.690 -1.862 0.000", "B 1.690 -0.862 1.980"]}}, "run_times": ["r²SCAN relaxation of the crystal, in VASP (3 atoms): 232 s on 16 vCPUs (AMD EPYC).", "r²SCAN relaxations along the path, in VASP, 2 runs (3 atoms): 418 to 1,269 s each on 16 vCPUs (AMD EPYC).", "r²SCAN single point at the peak, and a trial of moments, in VASP (3 atoms): 256 s on 16 vCPUs (AMD EPYC).", "r²SCAN phonons and stiffness of the unstrained crystal, in VASP (24 atoms): 860 s on 32 vCPUs (AMD EPYC).", "r²SCAN phonons and stiffness of the strained crystal, in VASP, 4 runs (24 atoms): 1,412 to 2,103 s each on 32 vCPUs (AMD EPYC, Intel Xeon).", "PBEsol relaxation of the crystal, in VASP (3 atoms): 47 s on 16 vCPUs (AMD EPYC).", "PBEsol relaxations along the path, in VASP (3 atoms): 559 s on 16 vCPUs (Intel Xeon).", "RPBE relaxation of the crystal, in VASP (3 atoms): 37 s on 16 vCPUs (AMD EPYC).", "RPBE relaxations along the path, in VASP (3 atoms): 653 s on 16 vCPUs (AMD EPYC)."]}